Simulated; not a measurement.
{"formula": "LaMnRuC2", "space_group": "I-4m2", "property": "Bader charges", "method": {"name": "r²SCAN, with Bader's analysis of the density", "program": "our DFT code", "known_error": "In our tests on over 100 crystals, our DFT code's and VASP's mean charges of an element differed by 0.01 e in the median, and by about 0.3 e at most, in perchlorates, where our DFT code's match a calculation with all the electrons."}, "notes": ["A Bader charge is not an oxidation state: in a salt it's usually smaller, and in an alloy it also counts how the atoms share the space.", "Our own script averages the atoms' charges, and gives any maximum of the density on a bond between two like atoms of a non-metal or metalloid to those atoms.", "Electrons between the atoms, as in an electride, count as an atom's unless the density has a maximum there.", "The remaining notes are on the crystal's structure and ground state.", "r²SCAN can give a metal moments that are too large, or that the real one lacks, and can choose the wrong order."], "structure": {"cell": {"a": 3.57, "c": 10.946}, "sites": [["La", "2a", 0, 0, 0], ["Mn", "2c", 0, 0.5, 0.25], ["Ru", "2d", 0, 0.5, 0.75], ["C", "4e", 0, 0, 0.3455]], "relaxed_in": "r²SCAN", "starting_structure": "a guess, made by putting other elements into a known structure and scaling its cell"}, "values": {"mean_charges_e": {"La": 1.53, "Mn": 0.88, "Ru": 0.2, "C": -1.31}, "mean_basin_volumes_Å3": {"La": 20.9, "Mn": 9.5, "Ru": 14.2, "C": 12.6}}, "ground_state": {"method": "r²SCAN", "program": "our DFT code", "energy_above_hull_meV_per_atom": 150, "magnetic_order": "ferromagnetic"}, "run_times": {"this_property": ["Our DFT code, r²SCAN single point with Bader charges (5 atoms, 1,200 k-points, spin-polarised): 48 s on 4 vCPUs (AMD EPYC)."]}}